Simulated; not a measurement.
{"material": "amorphous Ge₁₉S₈₁", "family": "chalcogenide glasses", "design": {"Ge": 19, "As": 0, "Sb": 0, "Si": 0, "Ga": 0, "chalcogens": {"S": 100}}, "nominal_atomic_percent": {"Ge": 19, "S": 81.0}, "method": "One small cell of this glass, which a learned potential quenched from the melt. r²SCAN-D3 in the DFT code relaxed the atoms without spin, in a cell whose volume the potential had set, and HSE06 was run on the result. A gap lies between a cell's highest filled and lowest empty levels at Γ. The gap without tail states leaves about four orbitals per hundred atoms out of each band. The formation energy is from the elements' crystals, with no correction. The quench is many orders of magnitude faster than any real melt's, and the glass has no hydrogen or pores, so a deposited film may be denser or lighter. This composition may crystallise or unmix when it is really melted. In tests r²SCAN-D3 lowered the potential's resting cells by 20 to 75 meV/atom, so the potential's structures are approximate.", "check_against_measurements": "None of these values has been checked against measurements.", "atoms_in_the_cell": {"Ge": 15, "S": 64}, "shows_crystalline_order": false, "formation_energy_ev_per_atom": -0.133, "r2scan_gap_ev": 2.149, "r2scan_gap_without_tail_states_ev": 2.518, "hse06_gap_ev": 2.92, "hse06_gap_without_tail_states_ev": 3.273, "relaxation": {"converged": true, "steps": 19, "energy_change_ev": -2.232, "largest_force_left_ev_per_angstrom": 0.041}, "structure_from_the_learned_potential": {"cubic_cell_side_angstrom": 13.239, "positions_angstrom": {"Ge": [[8.697, 7.14, 12.585], [12.349, 5.311, 4.777], [0.987, 10.498, 2.838], [5.702, 7.345, 9.242], [3.092, 10.987, 0.076], [0.255, 7.598, 2.532], [6.019, 2.27, 1.465], [6.404, 12.664, 0.614], [8.594, 5.892, 8.122], [10.264, 11.597, 7.616], [1.902, 4.671, 3.05], [3.954, 12.505, 6.423], [7.677, 9.334, 1.124], [5.601, 4.491, 8.954], [3.62, 9.785, 8.367]], "S": [[6.805, 8.353, 12.549], [4.55, 2.59, 9.452], [2.874, 2.788, 2.288], [7.012, 1.377, 12.914], [7.577, 7.871, 8.186], [10.006, 7.49, 10.77], [11.579, 6.682, 3.212], [6.108, 5.734, 10.752], [11.237, 11.492, 3.954], [5.098, 11.512, 12.453], [4.652, 9.157, 6.463], [3.249, 2.366, 5.868], [4.198, 3.448, 0.846], [3.294, 5.772, 4.46], [7.303, 3.604, 2.763], [0.197, 3.584, 3.962], [7.491, 3.949, 7.906], [1.349, 6.019, 1.361], [1.485, 11.884, 12.028], [4.825, 7.96, 2.414], [5.507, 0.315, 2.461], [1.366, 4.999, 7.1], [10.684, 0.477, 6.953], [4.942, 6.083, 3.272], [9.57, 8.124, 1.149], [10.098, 5.669, 9.803], [7.189, 11.686, 8.409], [2.851, 11.583, 2.21], [4.914, 9.223, 10.08], [1.319, 2.753, 9.292], [12.954, 9.44, 1.345], [10.566, 1.615, 11.628], [8.385, 4.921, 12.853], [13.196, 12.102, 4.049], [8.28, 11.49, 0.976], [1.327, 8.591, 11.788], [11.706, 1.103, 8.605], [10.14, 11.45, 9.852], [9.168, 3.005, 2.168], [1.939, 7.518, 10.188], [6.502, 8.99, 3.017], [5.245, 2.213, 5.52], [11.081, 9.797, 5.067], [1.618, 8.76, 8.575], [5.861, 0.483, 6.473], [2.939, 8.743, 13.074], [4.467, 6.078, 7.862], [2.893, 3.386, 10.412], [12.281, 2.535, 12.319], [2.444, 0.533, 5.342], [3.284, 11.987, 8.48], [1.665, 0.631, 12.546], [11.877, 10.198, 6.914], [4.141, 10.672, 5.153], [10.579, 4.423, 5.841], [9.886, 4.475, 0.941], [9.608, 6.229, 6.148], [0.254, 6.513, 6.291], [10.393, 2.266, 9.68], [8.275, 11.005, 6.782], [0.31, 4.472, 8.805], [1.445, 8.69, 4.079], [8.142, 10.963, 10.066], [13.154, 1.1, 0.273]]}}, "structure_relaxed_by_dft": {"cubic_cell_side_angstrom": 13.239, "positions_angstrom": {"Ge": [[8.614, 7.107, 12.653], [12.365, 5.25, 4.964], [0.804, 10.327, 2.683], [5.794, 7.238, 9.082], [2.865, 10.821, 13.045], [0.108, 7.482, 2.52], [6.0, 2.043, 1.527], [6.239, 12.527, 0.573], [8.936, 5.869, 8.329], [10.091, 11.715, 8.064], [1.986, 4.598, 2.834], [3.946, 12.793, 6.231], [7.549, 9.313, 1.11], [5.9, 4.382, 9.032], [3.649, 9.996, 8.151]], "S": [[6.674, 8.247, 12.597], [4.969, 2.393, 9.381], [2.616, 2.73, 1.732], [6.938, 1.212, 12.914], [7.832, 7.802, 8.399], [10.102, 7.666, 11.014], [11.517, 6.623, 3.433], [5.834, 5.781, 10.785], [11.124, 11.18, 4.274], [4.974, 11.32, 12.43], [4.666, 9.576, 6.204], [3.428, 2.705, 5.95], [4.31, 3.36, 0.767], [3.814, 5.532, 3.792], [7.484, 3.069, 2.901], [0.49, 3.661, 4.226], [7.979, 3.838, 8.501], [1.1, 5.918, 1.275], [1.442, 11.793, 11.582], [4.509, 8.452, 2.259], [5.262, 0.116, 2.395], [1.618, 5.557, 7.288], [10.751, 0.499, 7.349], [4.688, 6.41, 2.126], [9.389, 8.065, 1.279], [10.526, 5.974, 9.971], [7.131, 12.221, 8.868], [2.467, 11.58, 1.866], [4.939, 9.171, 9.761], [1.648, 2.721, 9.102], [12.709, 9.235, 1.277], [10.641, 1.725, 11.775], [8.44, 4.882, 12.707], [13.039, 11.874, 3.978], [8.175, 11.432, 0.852], [1.058, 8.354, 11.613], [12.134, 1.036, 8.779], [9.908, 11.82, 10.313], [9.253, 2.833, 1.853], [1.625, 7.738, 9.749], [6.263, 9.241, 2.963], [5.25, 2.379, 5.127], [11.028, 9.591, 5.555], [1.52, 9.345, 8.462], [5.898, 0.71, 6.187], [2.758, 8.595, 12.775], [4.924, 5.818, 7.59], [3.258, 2.805, 10.42], [12.139, 2.206, 13.127], [2.416, 0.973, 5.409], [3.536, 12.218, 8.343], [1.566, 0.443, 12.36], [11.56, 10.131, 7.478], [3.692, 10.929, 4.999], [10.532, 4.223, 5.756], [9.772, 4.619, 1.089], [9.536, 5.996, 6.165], [0.044, 6.581, 6.534], [11.25, 2.478, 9.965], [8.05, 11.294, 7.244], [0.852, 4.577, 9.018], [1.425, 8.584, 3.936], [7.935, 11.144, 10.388], [13.199, 0.566, 0.455]]}}, "run_times": ["a learned potential's quench at 0.5 K/ps in LAMMPS, 4 melts to a run, 4 runs (400 atoms): 5,924 to 6,068 s each on 4 vCPUs (AMD EPYC).", "a learned potential's quench of 6 small cells in LAMMPS (79 atoms): 256 s on 4 vCPUs (AMD EPYC).", "r²SCAN-D3 relaxation, 6 runs (79 atoms): 80 to 220 s each on 16 vCPUs (AMD EPYC, Intel Xeon).", "r²SCAN-D3 single point, 6 runs (79 atoms): 7 to 14 s each on 16 vCPUs (AMD EPYC, Intel Xeon).", "HSE06 single point, 6 runs (79 atoms): 17 to 68 s each on 16 vCPUs (AMD EPYC, Intel Xeon)."]}